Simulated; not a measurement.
{"property": "local vibrational modes of a defect", "host": "4H-SiC", "formula": "SiC", "defect": "B on a site of C paired with F on a site of C", "symbol": "B_C–F_C", "charge": "+2", "space_group_of_the_host": "P6_3mc", "series": ["Local modes of B on a site of C paired with another defect, in 4H-SiC", "Local modes of B_C–F_C in 4H-SiC, by charge", "Local modes of B_C–F_C(+2) across hosts"], "method": "Every value is calculated by DFT, and not measured, in the plane-wave PAW program VASP 6.6.1, and is in the meta-GGA r²SCAN unless it's under another method's name. The cell has 96 sites, on the lattice of r²SCAN in our DFT code, with one mean-value k-point, a cutoff of 500 eV and the PAW files B_GW, C_GW_new, F_GW_new and Si. Its charge has a uniform background, and its forces no correction for that. Each run began with a rough one in PBEsol, from neutral atoms, whose mismatch in charge can set off a BRMIX warning there. The form and spin that it starts from were the lowest at this charge in HSE06, in a search of many sites, shapes and spins in our DFT code, on an earlier build, in which this charge is stable for some Fermi levels. That leaves out states whose carrier spreads into the host's bands. Such a search misses a lower form in about 4% of cases. r²SCAN relaxed that start, and moved each light atom (B#1 and F#2) by ±0.02 Å along three axes. The other force constants began as the perfect supercell's in r²SCAN, with guessed springs for new bonds. Those that a local mode needs were then calculated, by further moves along it, until at least 95% of it lay along calculated moves. That analysis is by our own code. To compare methods, the screened hybrid HSE06 and the GGAs PBEsol and RPBE were each set to relax the defect in that cell, and to move it there along the highest of those modes, up to three (only the highest of a degenerate set), allowing for a small change in their shape. All keep that one lattice. Each method's own would change its values. There is no dispersion term, spin–orbit coupling, temperature or zero-point expansion of the lattice.", "lab_check": "For modes of heavier atoms, r²SCAN passed a check against 45 measured lines in semiconductors, with none in an oxide. It found no mode for one. Its harmonic values of the rest were 2.0% off on average and 9% at worst, and its changes between defects in one host were 8% off, with the right sign in 269 of the 270 that were over 3%. HSE06 was about 2% off, and PBEsol and RPBE 3 to 4% too low. Over both H and heavier atoms, 45 isotope shifts were 4.6% off. Most of the measured lines were read in abstracts, reviews and tables, and no mode in a gap of the host's bands was among them.", "known_error": "In 95 defects in oxides, nitrides and other crystals with wide gaps, a cell of about twice this size changed local modes by 0.5% on average and 2.6% at most, but for one that relaxed otherwise. A 2×2×2 k-mesh changed those of about 120 defects by 0.2% on average and 3% at most. Harder PAW files at 950 eV changed 115 defects' modes by 0.5% on average and 7% at most. Moving every atom changed three defects' by at most 0.2%. A mode near a band's edge can count as local in one cell and not in another, and one can be missed if it's weakly localised, above all in a gap, or if it lies mostly on a displaced neighbour. Under 1,000 cm⁻¹ HSE06's values, which come from its forces, are now and then rough. ", "definitions": "A local mode here lies outside the perfect crystal's phonon bands (over 1% above their top, or in a gap and 2.5% clear of them), and has at least 30% of its kinetic energy on the light atoms and their neighbours. The defect's other atoms may have modes of their own, which are given apart, and only where they were calculated and lie over 2% above the bands. The point group is that of the atoms within about 3 Å of the defect, to 0.05 Å. Modes that it makes degenerate are given as one, at their mean, since the cell's shape and its k-points can split them, and can lower the point group too. Wavenumbers are harmonic unless they're called anharmonic, and are for each element's commonest isotope. Whether a mode shows in infrared absorption or Raman scattering isn't calculated. A light atom's force constants and own wavenumbers are with every other atom held, along its three principal axes, and aren't lines of a spectrum. Its quartiles are those of the wavenumbers among which its kinetic energy along that axis is shared once all atoms move. Inside the host's bands these are rough, since they rest mostly on the perfect crystal's force constants, and are no sharp lines. A small v is a vacancy.", "structure_in_r²SCAN": {"shape": "One B lies on a 4-fold site of C, with 4 Si at 1.84 to 1.97 Å. One F lies on a 4-fold site of C, with 3 Si at 1.82 to 2.29 Å. Those two atoms are 3.33 Å apart.", "point_group": "Cs", "atoms_Å": {"B#1": "0.000 0.000 0.000", "F#2": "-1.560 0.900 -2.796", "Si#3": "-1.500 0.866 -4.619", "Si#4": "0.339 -0.197 -1.801", "Si#5": "-1.525 -0.954 0.640", "Si#6": "0.065 1.797 0.645", "Si#7": "1.615 -0.933 0.624", "C#8": "-1.510 2.659 0.005", "C#9": "-3.062 -0.025 0.007"}, "largest_force_left_eV/Å": 0.008}, "electrons_in_r²SCAN": {"net_spin_μB": 0, "least_gap_within_one_spin_at_the_k_point_eV": 1.8, "energies_of_other_net_spins_above_it_unrelaxed_eV": {"2 μB": 1.8}}, "top_of_the_host's_phonon_bands_in_r²SCAN": "956 cm⁻¹, from the force constants of a perfect cell of 160 sites. Those lack the long-range field of the longest longitudinal optical waves, which may lie higher, or in a gap. Without that field a gap among the optical bands can also close, and a mode in it then isn't listed.", "local_modes": [{"r²SCAN_wavenumber_cm⁻¹": 992, "degeneracy": 1, "lies": "4% above the host's phonon bands, but so near them that the longest longitudinal optical waves, which the cell lacks, may reach it", "motion": "It mainly stretches Si#4–B#1.", "shares_of_its_kinetic_energy": {"B#1": 0.6, "Si#4": 0.13}, "moves_for_a_longest_of_1": {"B#1": "-0.42 0.25 0.88", "Si#4": "0.09 -0.05 -0.28", "Si#5": "0.08 0.02 -0.05", "Si#6": "0.02 -0.08 -0.05", "C#8": "-0.02 -0.07 0.12", "C#9": "0.06 0.05 0.14"}, "changes_of_bonds_with_those_moves": {"B#1–Si#4": 1.25, "B#1–Si#5": -0.59, "B#1–Si#6": -0.61, "B#1–Si#7": 0.21}, "direction_of_B#1's_move": "29° from the c axis", "isotopes_in_r²SCAN": [{"change": "¹⁰B in place of ¹¹B at B#1", "wavenumber_cm⁻¹": 1025, "shift_cm⁻¹": 32.2}, {"change": "³⁰Si in place of ²⁸Si at Si#4", "wavenumber_cm⁻¹": 988, "shift_cm⁻¹": -4.3}], "by_method_cm⁻¹": {"r²SCAN": 992, "HSE06": 997, "PBEsol": 971, "RPBE": 980}, "methods'_range_as_%_of_their_mean": 2.6}, {"r²SCAN_wavenumber_cm⁻¹": 711, "degeneracy": 1, "lies": "in the gap between the host's phonon bands, from 627 to 740 cm⁻¹", "shares_of_its_kinetic_energy": {"B#1": 0.28, "C#9": 0.16, "C#8": 0.11, "Si#7": 0.07, "Si#5": 0.03, "Si#6": 0.02, "Si#4": 0.02}, "moves_for_a_longest_of_1": {"B#1": "-0.75 0.44 -0.48", "Si#4": "-0.03 0.02 0.17", "Si#5": "0.20 0.02 -0.02", "Si#6": "0.07 -0.17 -0.02", "Si#7": "0.24 -0.14 0.13", "C#8": "0.01 0.55 0.26", "C#9": "-0.58 -0.33 0.29"}, "changes_of_bonds_with_those_moves": {"B#1–Si#4": -0.45, "B#1–Si#5": -0.39, "B#1–Si#6": -0.4, "B#1–Si#7": 1.29}, "direction_of_B#1's_move": "61° from the c axis", "isotopes_in_r²SCAN": [{"change": "¹⁰B in place of ¹¹B at B#1", "wavenumber_cm⁻¹": 717, "shift_cm⁻¹": 5.6}], "by_method_cm⁻¹": {"r²SCAN": 711, "HSE06": 716, "PBEsol": 707, "RPBE": 714}, "methods'_range_as_%_of_their_mean": 1.2}], "light_atoms_in_r²SCAN": [{"atom": "B#1", "neighbours_Å": {"Si#4": 1.843, "Si#5": 1.909, "Si#6": 1.91, "Si#7": 1.967}, "principal_axes": [{"axis": "-0.44 0.26 0.86", "force_constant_eV/Å²": 32.2, "own_wavenumber_cm⁻¹": 892, "quartiles_cm⁻¹": [890, 990, 990]}, {"axis": "0.51 0.86 -0.01", "force_constant_eV/Å²": 27.9, "own_wavenumber_cm⁻¹": 830, "quartiles_cm⁻¹": [810, 900, 940]}, {"axis": "0.74 -0.43 0.51", "force_constant_eV/Å²": 18.7, "own_wavenumber_cm⁻¹": 679, "quartiles_cm⁻¹": [690, 710, 770]}]}, {"atom": "F#2", "neighbours_Å": {"Si#3": 1.825}, "principal_axes": [{"axis": "-0.19 0.11 -0.98", "force_constant_eV/Å²": 6.73, "own_wavenumber_cm⁻¹": 310, "quartiles_cm⁻¹": [240, 280, 320]}, {"axis": "0.86 -0.47 -0.22", "force_constant_eV/Å²": 3.33, "own_wavenumber_cm⁻¹": 218, "quartiles_cm⁻¹": [150, 150, 230]}, {"axis": "0.48 0.88 0.01", "force_constant_eV/Å²": 3.15, "own_wavenumber_cm⁻¹": 212, "quartiles_cm⁻¹": [130, 130, 230]}]}], "bonds_by_method_Å": {"mean from B#1 to Si#4, Si#5 and Si#6": {"r²SCAN": 1.887, "HSE06": 1.889, "PBEsol": 1.891, "RPBE": 1.888}, "F#2–Si#3": {"r²SCAN": 1.825, "HSE06": 1.826, "PBEsol": 1.899, "RPBE": 1.925}}, "host_crystal": {"primitive_cell_Å": ["3.0779 0.0000 0.0000", "-1.5390 2.6655 0.0000", "0.0000 0.0000 10.0772"], "supercell_matrices": {"96 sites": [[4, 2, 0], [-2, 2, 0], [1, 2, 1]]}}, "run_times": ["r²SCAN relaxation, force constants and local modes, in VASP, in the small cell (96 atoms): 3,104 s on 16 vCPUs (Intel Xeon).", "HSE06 relaxation and displacements, in VASP, in the small cell (96 atoms): 796 s on 32 vCPUs (Intel Xeon).", "PBEsol relaxation and displacements, in VASP, in the small cell (96 atoms): 341 s on 16 vCPUs (AMD EPYC).", "RPBE relaxation and displacements, in VASP, in the small cell (96 atoms): 301 s on 16 vCPUs (AMD EPYC).", "r²SCAN single point at another spin, in VASP, in the small cell (96 atoms): 131 s on 16 vCPUs (AMD EPYC)."]}